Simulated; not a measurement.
{"formula": "CmSF", "space_group": "P4/nmm", "property": "effective masses", "method": {"name": "r²SCAN without spin–orbit coupling or phonons, as the bare bands' conductivity masses, averaged over each edge's carriers at 300 K", "program": "The DFT code and BoltzTraP2 26.3.1", "known_error": "We have no test on magnets or on f bands, whose masses depend strongly on the functional."}, "notes": ["A carrier's mass is the harmonic mean over directions.", "The distance to the next band is the least at one k-point, among the states within 0.1 eV of the edge.", "The masses are averaged over magnetic domains.", "The moments are held in their order, which a real crystal may have lost at 300 K. Another order, even of nearly the same energy, can halve or double a heavy mass.", "In reality an actinide's 5f bands are much changed by spin–orbit coupling and by correlation, which are left out, so the figures for any edge that is made of them are only a rough guide.", "The remaining notes are on the crystal's structure and ground state.", "Nearly all the compounds of Cm from which the hull is built are copies of like elements' compounds, so a missing competing phase is likelier than usual.", "The gap in r²SCAN is typically 20 to 30% too narrow, by our tests.", "r²SCAN can choose the wrong magnetic order, or give one to a crystal that really has none."], "values": {"electron_mass_mₑ": 0.49, "electron_masses_by_direction_mₑ": {"in the ab plane": 0.38, "along c": 1.1}, "electron_density_of_states_mass_mₑ": 0.53, "effective_density_of_conduction_states_at_300_K_per_cm3": 9.6e+18, "distance_to_the_next_conduction_band_of_its_spin_eV": 0.93, "hole_mass_mₑ": 0.75, "hole_masses_by_direction_mₑ": {"in the ab plane": 0.51, "along c": 13}, "hole_density_of_states_mass_mₑ": 2.0, "effective_density_of_valence_states_at_300_K_per_cm3": 7.4e+19, "distance_to_the_next_valence_band_of_its_spin_eV": 0.0}, "structure": {"origin_choice": 2, "cell": {"a": 3.9, "c": 6.93}, "sites": [["Cm", "2c", 0.25, 0.25, 0.232], ["S", "2c", 0.25, 0.25, 0.6475], ["F", "2a", 0.75, 0.25, 0]], "relaxed_in": "r²SCAN", "starting_structure": "a guess, made by putting other elements into another crystal's structure, with its cell estimated from like compounds, by learned potentials and a fit to DFT's volumes"}, "ground_state": {"method": "r²SCAN", "program": "dft", "energy_above_hull_meV_per_atom": 0, "magnetic_order": "antiferromagnetic"}, "notes_on_the_results": {"notes": ["The magnetic cell is twice as large as the crystal's primitive cell. That folds the bands, so the next band can be the same one, brought from another wavevector."]}, "run_times": {"this_property": ["r²SCAN single point with band energies, 6 runs (12 atoms, 192 k-points, spin-polarised): from 36 s (bands at 63 k-points) to 76 s (bands at 264 k-points) on 16 vCPUs (Intel Xeon), summing to 6.2 min.", "BoltzTraP2, band interpolation and Boltzmann transport (12 atoms, 8 bands, 812 irreducible k-points): 32 s on 4 vCPUs (AMD EPYC).", "Together these used 1.7 vCPU-hours."]}}